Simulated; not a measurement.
{"property": "local vibrational modes of a defect", "host": "α-quartz SiO₂", "formula": "SiO2", "defect": "S on a site of O paired with an interstitial F", "symbol": "S_O–F_i", "charge": "+1", "space_group_of_the_host": "P3_221", "series": ["Local modes of an interstitial F paired with another defect, in α-quartz SiO₂", "Local modes of S_O–F_i in α-quartz SiO₂, by charge", "Local modes of S_O–F_i(+1) across hosts"], "method": "Every value is calculated by DFT, and not measured, in the plane-wave PAW program VASP 6.6.1, and is in the meta-GGA r²SCAN unless it's under another method's name. The cell has 72 sites, on the lattice of r²SCAN in our DFT code, with one mean-value k-point, a cutoff of 500 eV and the PAW files F_GW_new, O_GW_new, S_GW and Si. Its charge has a uniform background, and its forces no correction for that. Each run began with a rough one in PBEsol, from neutral atoms, whose mismatch in charge can set off a BRMIX warning there. The form and spin that it starts from were the lowest at this charge in HSE06, in a search of many sites, shapes and spins in our DFT code, on an earlier build, in which this charge is stable for some Fermi levels. That leaves out states whose carrier spreads into the host's bands. Such a search misses a lower form in about 4% of cases. r²SCAN relaxed that start, and moved each light atom (S#2 and F#1) by ±0.02 Å along three axes. The other force constants began as the perfect supercell's in r²SCAN, with guessed springs for new bonds. Those that a local mode needs were then calculated, by further moves along it, until at least 95% of it lay along calculated moves. That analysis is by our own code. To compare methods, the screened hybrid HSE06 and the GGAs PBEsol and RPBE were each set to relax the defect in that cell, and to move one light atom there along its stiffest axis. All keep that one lattice. Each method's own would change its values. There is no dispersion term, spin–orbit coupling, temperature or zero-point expansion of the lattice.", "lab_check": "For modes of heavier atoms, r²SCAN passed a check against 45 measured lines in semiconductors, with none in an oxide. It found no mode for one. Its harmonic values of the rest were 2.0% off on average and 9% at worst, and its changes between defects in one host were 8% off, with the right sign in 269 of the 270 that were over 3%. HSE06 was about 2% off, and PBEsol and RPBE 3 to 4% too low. Over both H and heavier atoms, 45 isotope shifts were 4.6% off. Most of the measured lines were read in abstracts, reviews and tables, and no mode in a gap of the host's bands was among them.", "known_error": "In 95 defects in oxides, nitrides and other crystals with wide gaps, a cell of about twice this size changed local modes by 0.5% on average and 2.6% at most, but for one that relaxed otherwise. A 2×2×2 k-mesh changed those of about 120 defects by 0.2% on average and 3% at most. Harder PAW files at 950 eV changed 115 defects' modes by 0.5% on average and 7% at most. Moving every atom changed three defects' by at most 0.2%. A mode near a band's edge can count as local in one cell and not in another, and one can be missed if it's weakly localised, above all in a gap, or if it lies mostly on a displaced neighbour. Under 1,000 cm⁻¹ HSE06's values, which come from its forces, are now and then rough. ", "definitions": "A local mode here lies outside the perfect crystal's phonon bands (over 1% above their top, or in a gap and 2.5% clear of them), and has at least 30% of its kinetic energy on the light atoms and their neighbours. The defect's other atoms may have modes of their own, which are given apart, and only where they were calculated and lie over 2% above the bands. The point group is that of the atoms within about 3 Å of the defect, to 0.05 Å. Modes that it makes degenerate are given as one, at their mean, since the cell's shape and its k-points can split them, and can lower the point group too. Wavenumbers are harmonic unless they're called anharmonic, and are for each element's commonest isotope. Whether a mode shows in infrared absorption or Raman scattering isn't calculated. A light atom's force constants and own wavenumbers are with every other atom held, along its three principal axes, and aren't lines of a spectrum. Its quartiles are those of the wavenumbers among which its kinetic energy along that axis is shared once all atoms move. Inside the host's bands these are rough, since they rest mostly on the perfect crystal's force constants, and are no sharp lines. A small v is a vacancy.", "notes": ["In its shape's description a list of an atom's neighbours stops at twelve, so more can lie within its range of lengths."], "structure_in_r²SCAN": {"shape": "One F lies between the sites, with 1 S at 1.62 Å, 7 O at 2.49 to 2.68 Å and 4 Si at 2.65 to 2.82 Å. One S lies 0.49 Å from a 2-fold site of O, with 1 F at 1.62 Å, 2 Si at 2.21 to 2.22 Å and 1 O at 2.80 Å. Those two atoms are 1.62 Å apart.", "point_group": "C1", "atoms_Å": {"F#1": "0.000 0.000 0.000", "S#2": "1.303 0.049 0.966", "Si#3": "1.805 2.123 0.404", "Si#4": "-0.034 -0.386 2.688", "O#5": "1.221 -0.806 -2.011", "O#6": "-1.763 1.790 -0.087", "O#7": "-0.841 -1.507 1.886", "Si#8": "-0.780 2.172 -1.304", "O#9": "0.713 2.467 -0.694", "Si#10": "-0.852 -2.466 0.538", "O#11": "-1.821 -1.862 -0.598", "O#12": "0.642 -2.594 -0.075", "O#13": "-0.699 0.983 -2.393"}, "largest_force_left_eV/Å": 0.007}, "electrons_in_r²SCAN": {"net_spin_μB": 0, "least_gap_within_one_spin_at_the_k_point_eV": 3.76, "energies_of_other_net_spins_above_it_unrelaxed_eV": {"2 μB": 3.24}}, "top_of_the_host's_phonon_bands_in_r²SCAN": "1226 cm⁻¹, from the force constants of a perfect cell of 144 sites. Those lack the long-range field of the longest longitudinal optical waves, which may lie higher, or in a gap. Without that field a gap among the optical bands can also close, and a mode in it then isn't listed.", "local_modes": "In r²SCAN none was found about S#2 and F#1, whose motion is shared among the host's own modes, or only weakly localised.", "light_atoms_in_r²SCAN": [{"atom": "S#2", "neighbours_Å": {"F#1": 1.623, "Si#3": 2.207, "Si#4": 2.223}, "principal_axes": [{"axis": "-0.83 -0.21 -0.52", "force_constant_eV/Å²": 27.3, "own_wavenumber_cm⁻¹": 482, "quartiles_cm⁻¹": [150, 240, 780]}, {"axis": "-0.22 -0.73 0.65", "force_constant_eV/Å²": 18.9, "own_wavenumber_cm⁻¹": 401, "quartiles_cm⁻¹": [250, 450, 470]}, {"axis": "-0.52 0.65 0.56", "force_constant_eV/Å²": 10.5, "own_wavenumber_cm⁻¹": 299, "quartiles_cm⁻¹": [220, 280, 350]}]}, {"atom": "F#1", "neighbours_Å": {"S#2": 1.623, "O#5": 2.487, "O#6": 2.514, "O#7": 2.557, "Si#8": 2.651, "O#9": 2.661, "Si#10": 2.664, "O#11": 2.672, "O#12": 2.673, "O#13": 2.68, "Si#4": 2.715, "Si#3": 2.816}, "principal_axes": [{"axis": "-0.76 -0.04 -0.65", "force_constant_eV/Å²": 29.9, "own_wavenumber_cm⁻¹": 654, "quartiles_cm⁻¹": [230, 780, 780]}, {"axis": "-0.32 -0.85 0.42", "force_constant_eV/Å²": 6.73, "own_wavenumber_cm⁻¹": 310, "quartiles_cm⁻¹": [270, 330, 330]}, {"axis": "-0.57 0.53 0.63", "force_constant_eV/Å²": 4.58, "own_wavenumber_cm⁻¹": 256, "quartiles_cm⁻¹": [170, 260, 280]}]}], "own_wavenumber_of_F#1_along_its_stiffest_axis": {"by_method_cm⁻¹": {"r²SCAN": 654, "HSE06": 687, "PBEsol": 637, "RPBE": 626}, "methods'_range_as_%_of_their_mean": 9.3}, "bonds_by_method_Å": {"F#1–S#2": {"r²SCAN": 1.623, "HSE06": 1.605, "PBEsol": 1.631, "RPBE": 1.645}}, "host_crystal": {"primitive_cell_Å": ["4.9192 0.0000 0.0000", "-2.4596 4.2602 0.0000", "0.0000 0.0000 5.4160"], "supercell_matrices": {"72 sites": [[-1, -2, -1], [1, 2, -1], [2, 0, -1]]}}, "run_times": ["r²SCAN relaxation, force constants and local modes, in VASP, in the small cell (73 atoms): 1,323 s on 16 vCPUs (AMD EPYC).", "HSE06 relaxation and displacements, in VASP, in the small cell (73 atoms): 3,407 s on 16 vCPUs (AMD EPYC).", "PBEsol relaxation and displacements, in VASP, in the small cell (73 atoms): 240 s on 16 vCPUs (AMD EPYC).", "RPBE relaxation and displacements, in VASP, in the small cell (73 atoms): 419 s on 16 vCPUs (AMD EPYC).", "r²SCAN single point at another spin, in VASP, in the small cell (73 atoms): 116 s on 16 vCPUs (Intel Xeon)."]}